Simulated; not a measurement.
{"formula": "Y2Mg3Au9", "space_group": "C222", "property": "plasma frequency and Fermi velocity", "method": {"name": "r²SCAN", "program": "The DFT code and BoltzTraP2 26.3.1", "known_error": "In our tests on 28 metals, its plasma frequencies missed the measured ones by 13% in the median and were mostly too high, most of all in the magnets Fe and FeSn, at 1.7 and 2.6 times the measured."}, "notes": ["BoltzTraP2 interpolated the bands from 6877 irreducible k-points. The sums over the Fermi surface are at 300 K, without spin–orbit coupling. The plasma frequency is Drude's, unscreened. All electrons are taken to have one mean free path λ, which isn't calculated. Correlations that make electrons heavier are left out."], "structure": {"cell": {"a": 5.432, "b": 9.922, "c": 9.939}, "sites": [["Y", "4k", 0.25, 0.25, 0.7448], ["Mg", "2a", 0, 0, 0], ["Mg", "2b", 0, 0.5, 0], ["Mg", "2c", 0.5, 0, 0.5], ["Au", "2d", 0, 0, 0.5], ["Au", "4k", 0.25, 0.25, 0.0448], ["Au", "4k", 0.25, 0.25, 0.4437], ["Au", "8l", 0.2486, 0.4499, 0.244]], "relaxed_in": "r²SCAN", "starting_structure": "a guess, made by putting other elements into a known structure and scaling its cell"}, "values": {"plasma_frequency_eV": 4.44, "rms_fermi_velocity_1e5_m_per_s": 6.18, "resistivity_times_mean_free_path_1e-16_ohm_m2": 17.3, "lowest_plasma_frequency_eV": 4.2, "highest_plasma_frequency_eV": 4.69, "resistivity_times_mean_free_path_along_best_axis_1e-16_ohm_m2": 15.9, "resistivity_times_mean_free_path_along_worst_axis_1e-16_ohm_m2": 18.9}, "ground_state": {"method": "r²SCAN", "program": "dft", "energy_above_hull_meV_per_atom": 20, "magnetic_order": "none"}, "notes_on_the_results": {"notes": ["The plasma frequency is 4.69 eV along a, 4.43 along c and 4.20 along b, with a root mean square of 4.44. On their own k-mesh, these sums have 0.38 states per eV and atom at the Fermi level.", "The resistivity times λ is 15.9 × 10⁻¹⁶ Ω m² along a, 17.3 along c and 18.9 along b, with a harmonic mean of 17.3."]}, "run_times": {"this_property": ["r²SCAN single point with band energies, 23 runs (14 atoms, 180 k-points): from 37 s (bands at 65 k-points) to 2.2 min (bands at 764 k-points) on 16 vCPUs, summing to 29 min.", "BoltzTraP2, band interpolation and Boltzmann transport, 5 runs (14 atoms): from 5 s (6 bands, 65 irreducible k-points) to 42 s (7 bands, 2,547 irreducible k-points) on 4 vCPUs (AMD EPYC), summing to 71 s.", "BoltzTraP2, band interpolation and Boltzmann transport (14 atoms, 7 bands, 6,877 irreducible k-points): 2.6 min on 32 vCPUs (Intel Xeon).", "Together these used 9.3 vCPU-hours."]}}